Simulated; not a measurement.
{"film": "amorphous In–Sb oxide (In:Sb = 5:1)", "defect": "an oxygen vacancy", "series": "Oxygen vacancies in amorphous In–Sb oxide (In:Sb = 5:1), from site to site", "method": "Plane-wave PAW DFT in our DFT code, at the one k-point (¼, ¼, ¼) and at the film's own fixed lattice. r²SCAN found the structures, with the middle of a smooth cutoff at 330 eV in the searches and then at 540 eV. HSE06, DD-PBE0 and HISS are single points at those structures, at 510 eV. DD-PBE0 has 1/ε∞ = 0.25 of exact exchange, by the film's calculated ε∞, and HISS is a double range-separated hybrid. An even number of electrons was relaxed without spin, and then tested for a lower magnetic state in r²SCAN, but in the hybrids only at saddles with a narrow gap. \"HSE06, relaxed\" is no single point, but has each structure converged again in HSE06. At each charge DFT relaxed starting structures about the site, and for a full shell that stayed there a learned potential proposed more. The lowest form at the site was taken, which needn't be the lowest in the cell. Where hops were searched, it then settled, step by step, into any lower minimum that it reaches with its electrons kept, either over less than 0.2 eV or, if that minimum is no hop away, by a way no higher than its lowest hop. Values are for the settled form unless they say otherwise. A vacancy lies at that O site of the perfect film which is left over when all O are matched to those by the least movement, so it can move while trapped electrons stay on some of the same metals. An ionised one often settles at another site, and its main level then includes that move. Annealing, which wasn't done, would let an ionised one find lower sites and the glass close up further about it, and so raise its levels. Where no other start held two electrons, some moved metals or an O by 1 to 3 Å to make room for them, and how fast such a form arises is unknown. A hop moves an O or H by over 1.5 Å to another site, or changes what an H is bonded to. It keeps any trapped electrons at every minimum and saddle on its way, and in r²SCAN has a barrier back of at least 0.15 eV. Its barrier is r²SCAN's highest saddle over the start, with no zero-point energy or correction for images. Where it has several, those within 0.1 eV of that one were tested too, and some lower ones, as where its prefactor is large. Its rate adds the waiting time over any of them that lengthens the wait by a quarter or more in some method. An untested one may still be the slowest. A rate is along that one way, and counts no time in any minimum but the start. A hop's end may fall further. A single hop may be undone, so these aren't the activation energies of diffusion. Climbing-image nudged elastic bands (NEBs) ran towards the likeliest neighbouring minima. A saddle was sought at each hump, and any that converged was relaxed down both sides, until saddles, or NEBs with no hump, joined the two ends, or a few rounds had run. The lowest hops found are given, with each sort of end in turn. Rates are from harmonic transition-state theory with quantum modes and no thermal expansion, times Skodje and Truhlar's tunnelling factor for a parabolic barrier. A prefactor is one saddle's rate divided by exp(−barrier/kT), so it includes the zero-point energy, which the barrier leaves out. Every method's rate has r²SCAN's prefactor, in which any other mode within 15 cm⁻¹ of zero counts as 15. The modes are the whole cell's, at the lower cutoff. Structures and charges are r²SCAN's. A metal counts as bonded to O and to H within 2.65 and 2.45 Å for In and 2.55 and 2.25 Å for Sb. A bond to O is broken or made if it passes that by 0.15 Å on both sides. Coordinates are in Å from the O, the vacant site, the H or the middle of two H.", "film's_making": "The film is modelled by 6 cubic and periodic cells of 160 atoms, with no surface and no hydrogen of their own. They're fully oxidised (In at +3, Sb at +5), so no cation dopes them, and they have no carriers. A learned potential cooled each from a melt, at 30 K/ps from 1,900 to 700 K, at no pressure. Its cations began mixed at random, and cells so small can't show whether they would separate. 4 more of this film's cells were dropped for an O–O bond. r²SCAN relaxed the cells to zero pressure, though a cube keeps a shear stress, mostly of 1 to 2 GPa, and aged them: it put a vacancy (neutral, and +2) or a proton at each O, or a hydride beside each metal atom, relaxed, undid that and relaxed again, and kept forms that were over 0.04 eV lower with no O–O or metal–metal bond. A wider search can still find lower ones. A sputtered or ALD film isn't made so, and its structure may differ.", "known_errors": "A random sample of defects was repeated, across some tens of amorphous oxides of In or Sn with various other cations. At the same structures, 55 r²SCAN barriers differed in VASP by 0.04 eV (root mean square; 5% of their mean). Against the RPA at the same structures, 227 barriers differed by 14% of their mean in r²SCAN, 8% in HSE06, 7% in DD-PBE0 and 18% in HISS (root mean squares). On average r²SCAN's were 7% lower, and HISS's 7% higher. The following tests are of the same methods in amorphous In–Ga–Zn oxides, and not in this film. At 34 sites r²SCAN's search was repeated with twice the effort and another seed. Of their 50 lowest barriers, 37 stayed within 0.05 eV. The rest moved by a median of 24%, and three several-fold, mostly as the defect began in another form. At the full cutoff and with opposite finite differences, 12 hops' r²SCAN prefactors moved by 0.08 of a decade (root mean square; 20%), but the harmonic approximation itself wasn't tested. Converged again in cells eight times as large, in r²SCAN at the lower cutoff, 61 barriers moved by 0.10 eV (root mean square; 12% of their mean), and most where the defect rearranges the film widely. Nine more had saddles whose filled level lay over r²SCAN's conduction edge or within 0.3 eV of it, and at least four of those ionised. Even with their electrons kept at the defect, the nine fell by 25% on average (17% in HSE06 at those structures), and two by over 75%. ", "lab_check": "Nothing that this method gives for defects in this film has been checked against measurements. Against six measured amorphous oxides with Sn or Mg, HSE06's gaps were on average 31% too narrow, and HISS's and DD-PBE0's 12 and 15% off (root mean squares). What follows is of the same method in oxides of In, Ga and Zn alone. We found no measured barrier or rate that is known to be this defect's, so these values are unchecked. Models of films' anneals and transistors' drift that were built on like calculations have missed their tests against measurements.", "cell": {"atoms": "In50 Sb10 O100", "side_Å": 12.94, "film's_density_g/cm³": 6.74}, "site": "cell 6, site 68 (In4), an O that was chosen at random, apart from its cell's others", "charges": [{"charge": "+2", "start": {"vacant_O_site_in_the_perfect_film,_which_isn't_the_chosen_one": {"its_metals_(and_how_many_O_each_has)": "Sb at 2.03 Å (6 O), In at 2.12 Å (5 O), In at 2.14 Å (5 O), In at 2.39 Å (6 O)", "Bader_charge_e": -1.29, "electron's_potential_energy_over_the_mean_at_O_eV": -0.48}}, "search": "21 relaxations at neighbouring places, 49 NEBs and 46 saddles", "hops": [{"hop": "the vacancy moves", "saddles_on_the_way": 2, "at_the_highest": "a rearrangement on the way", "film's_change": {"furthest_move": "O by 1.72 Å", "move_over_0.5_Å": "4 O", "bonds_broken": "5 In–O", "bonds_made": "5 In–O and 1 Sb–O"}, "saddle": {"its_unstable_mode_moves_most": "O", "moving_O's_metals": "In at 2.14 Å (6 O), In at 2.21 Å (5 O), In at 2.24 Å (5 O)", "atoms_within_3.5_Å_of_the_moving_O_xyz": "O 0.00 0.00 0.00; In 1.86 -0.85 -0.62; In -2.18 0.31 0.11; In 0.45 -0.43 2.15; Sb 0.44 2.16 -1.41; O -1.42 2.05 -0.94; O -0.05 1.66 2.22; O 2.09 1.19 -1.51; O 2.28 -1.15 1.49; O 0.62 -2.69 -1.19; O -2.89 -1.59 -0.01; O -1.16 -1.49 2.71; O -0.02 1.17 -3.10; In -1.38 -2.99 -0.42", "imaginary_wavenumber_cm⁻¹": 92}, "end": {"metals_about_the_emptied_site": "In4"}, "end_over_the_start_eV": {"r²SCAN": 0.12, "HSE06": 0.09, "DD-PBE0": 0.09, "HISS": 0.01, "HSE06, relaxed": 0.13}, "barrier_eV": {"r²SCAN": 0.31, "HSE06": 0.33, "DD-PBE0": 0.33, "HISS": 0.31, "HSE06, relaxed": 0.37}, "barrier's_range_across_methods": {"eV": 0.06, "percent_of_their_mean": 18}, "zero-point_change_eV": 0.0, "other_saddles_that_slow_it": [{"over_r²SCAN's_highest_eV": {"r²SCAN": -0.07, "HSE06": -0.06, "DD-PBE0": -0.06, "HISS": -0.04}, "imaginary_wavenumber_cm⁻¹": 72, "zero-point_change_eV": 0.01, "prefactor_THz": {"100 °C": 1.2, "250 °C": 1.3, "400 °C": 1.3}}], "rates": {"100 °C": {"prefactor_THz": 1.4, "log10_of_the_rate_per_second": {"r²SCAN": 7.9, "HSE06": 7.6, "DD-PBE0": 7.6, "HISS": 7.8, "HSE06, relaxed": 7.1}, "range_in_decades": 0.8}, "250 °C": {"prefactor_THz": 1.5, "log10_of_the_rate_per_second": {"r²SCAN": 9.1, "HSE06": 8.9, "DD-PBE0": 8.9, "HISS": 9.0, "HSE06, relaxed": 8.5}, "range_in_decades": 0.6}, "400 °C": {"prefactor_THz": 1.5, "log10_of_the_rate_per_second": {"r²SCAN": 9.7, "HSE06": 9.5, "DD-PBE0": 9.6, "HISS": 9.6, "HSE06, relaxed": 9.3}, "range_in_decades": 0.5}}, "notes": ["Its rates count the other saddle given too, while the barrier and the prefactor beside them are those of r²SCAN's highest alone. A height over it is from single points at both saddles, as the search left them, with spin tested only at a narrow gap. Relaxed HSE06 takes HSE06's."]}, {"hop": "the vacancy moves", "saddles_on_the_way": 1, "film's_change": {"furthest_move": "O by 1.75 Å", "move_over_0.5_Å": "2 O", "bonds_broken": "4 In–O", "bonds_made": "1 In–O and 1 Sb–O"}, "saddle": {"its_unstable_mode_moves_most": "O", "moving_O's_metals": "In at 2.03 Å (5 O), In at 2.06 Å (6 O), In at 2.50 Å (6 O)", "atoms_within_3.5_Å_of_the_moving_O_xyz": "O 0.00 0.00 0.00; In 0.57 -1.88 -0.47; In -0.79 0.24 1.89; In -0.79 0.87 -2.20; O 1.23 0.94 -2.15; O -2.71 0.33 0.75; O -1.62 -2.41 -0.13; O -0.43 2.34 1.73; In 2.83 0.45 0.77; O 2.73 -1.08 -0.71; O -1.56 2.56 -1.23; O 2.26 2.34 0.31; Sb -3.06 -1.19 -0.51; O 0.96 -1.97 -2.53; O -0.61 -1.62 3.00; O 0.99 -3.18 0.96", "imaginary_wavenumber_cm⁻¹": 85}, "end": {"metals_about_the_emptied_site": "In3"}, "end_over_the_start_eV": {"r²SCAN": 0.34, "HSE06": 0.37, "DD-PBE0": 0.38, "HISS": 0.48, "HSE06, relaxed": 0.4}, "barrier_eV": {"r²SCAN": 0.49, "HSE06": 0.54, "DD-PBE0": 0.55, "HISS": 0.65, "HSE06, relaxed": 0.56}, "barrier's_range_across_methods": {"eV": 0.16, "percent_of_their_mean": 28}, "zero-point_change_eV": -0.03, "rates": {"100 °C": {"prefactor_THz": 15.0, "log10_of_the_rate_per_second": {"r²SCAN": 6.5, "HSE06": 5.8, "DD-PBE0": 5.8, "HISS": 4.4, "HSE06, relaxed": 5.6}, "range_in_decades": 2.1}, "250 °C": {"prefactor_THz": 14.0, "log10_of_the_rate_per_second": {"r²SCAN": 8.4, "HSE06": 7.9, "DD-PBE0": 7.9, "HISS": 6.9, "HSE06, relaxed": 7.7}, "range_in_decades": 1.5}, "400 °C": {"prefactor_THz": 13.0, "log10_of_the_rate_per_second": {"r²SCAN": 9.4, "HSE06": 9.0, "DD-PBE0": 9.0, "HISS": 8.2, "HSE06, relaxed": 8.9}, "range_in_decades": 1.2}}}, {"hop": "the vacancy moves", "saddles_on_the_way": 2, "film's_change": {"furthest_move": "O by 2.79 Å", "move_over_0.5_Å": "5 O and 1 In", "bonds_broken": "9 In–O", "bonds_made": "7 In–O and 1 Sb–O"}, "saddle": {"its_unstable_mode_moves_most": "O", "moving_O's_metals": "In at 1.94 Å (4 O), In at 2.04 Å (5 O)", "atoms_within_3.5_Å_of_the_moving_O_xyz": "O 0.00 0.00 0.00; In -0.11 1.87 -0.51; In 0.89 -1.62 -0.86; O 1.21 -0.06 2.60; O 0.64 -2.71 0.94; O 0.45 -0.79 -2.83; O -0.75 2.52 1.58; In -2.57 -1.47 -1.29; In -0.63 0.99 3.04; O -0.83 -2.80 -1.47; In 2.73 0.96 1.83; O -1.71 -0.79 2.88", "imaginary_wavenumber_cm⁻¹": 109}, "end": {"metals_about_the_emptied_site": "In3"}, "end_over_the_start_eV": {"r²SCAN": -0.42, "HSE06": -0.42, "DD-PBE0": -0.42, "HISS": -0.42, "HSE06, relaxed": -0.36}, "barrier_eV": {"r²SCAN": 0.55, "HSE06": 0.62, "DD-PBE0": 0.63, "HISS": 0.82, "HSE06, relaxed": 0.63}, "barrier's_range_across_methods": {"eV": 0.27, "percent_of_their_mean": 41}, "zero-point_change_eV": -0.05, "rates": {"100 °C": {"prefactor_THz": 79.0, "log10_of_the_rate_per_second": {"r²SCAN": 6.5, "HSE06": 5.5, "DD-PBE0": 5.4, "HISS": 2.9, "HSE06, relaxed": 5.4}, "range_in_decades": 3.6}, "250 °C": {"prefactor_THz": 68.0, "log10_of_the_rate_per_second": {"r²SCAN": 8.6, "HSE06": 7.8, "DD-PBE0": 7.8, "HISS": 6.0, "HSE06, relaxed": 7.7}, "range_in_decades": 2.6}, "400 °C": {"prefactor_THz": 63.0, "log10_of_the_rate_per_second": {"r²SCAN": 9.7, "HSE06": 9.1, "DD-PBE0": 9.1, "HISS": 7.7, "HSE06, relaxed": 9.1}, "range_in_decades": 2.0}}}]}], "note_on_the_runs": "A run of rough relaxations has up to four, with the time of all and the steps of the longest.", "run_times": ["rough r²SCAN relaxations of a search, in our DFT code, 7 runs (159 atoms): 70 to 796 s each on 4 vCPUs (AMD EPYC, Intel Xeon).", "rough r²SCAN bands, with their saddles and descents, in our DFT code, 49 runs (159 atoms): 192 to 3,020 s each on 4 vCPUs (AMD EPYC, Intel Xeon).", "r²SCAN saddle search and single point, in our DFT code, 3 runs (159 atoms): 190 to 448 s each on 8 vCPUs (AMD EPYC, Intel Xeon).", "single points in HSE06, DD-PBE0, HISS, with the search for lower states, in our DFT code, 6 runs (159 atoms): 635 to 860 s each on 16 vCPUs (AMD EPYC).", "HSE06 saddle search and single point, in our DFT code, 3 runs (159 atoms): 795 to 1,587 s each on 16 vCPUs (AMD EPYC, Intel Xeon).", "r²SCAN relaxation and single point, in our DFT code, 3 runs (159 atoms): 158 to 260 s each on 8 vCPUs (AMD EPYC, Intel Xeon).", "HSE06 relaxation and single point, in our DFT code, 3 runs (159 atoms): 360 to 810 s each on 16 vCPUs (AMD EPYC, Intel Xeon).", "the whole cell's rough r²SCAN force constants, by finite differences, in our DFT code, 5 runs (159 atoms): 169 to 212 s each on one H100.", "single points in r²SCAN, HSE06, DD-PBE0, HISS, with the search for lower states, in our DFT code, 2 runs (159 atoms): 59 to 62 s each on one H100."]}